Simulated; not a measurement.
{"series": "Clusters of 3 atoms on bare TiN(111), ending in Ti", "what_changes": "the metal", "about": "These values are gathered from the members' own records, and the series may have further members that aren't given here. A pair of members is compared in the methods that have both. The methods disagree on it if two put it in opposite orders, each by more than any stated margin, and it's otherwise too close to tell if one is within that margin. Signs are counted likewise. A percentage is null where the mean size is within the margin. Agreement between methods doesn't show that they're right.", "quantities": [{"quantity": "binding per atom, against lone adatoms, in eV", "methods_and_checks": ["Slab DFT in our DFT code, on the lowest flat and heaped clusters that a search with learned potentials and DFT found. Each semilocal method relaxed those, and any hybrid's or VASP's values are single points. A positive binding is a gain. One that breaks or much stretches a bond of the slab counts as reacted, and is used only where no other was found, or where most clusters react. A cluster is heaped if an atom sits on top of others, or stands over 1.2 Å above one and clearly further from the slab, so an upright one counts. Any other is called flat, and can be tilted, puckered or even three-dimensional. Either may be a saddle. This method missed our own marks against measurements. In r²SCAN+rVV10, dimers' binding on metals had a median error of 47% (0.09 eV; always guessing the measured median gives 34%), too strong in 6 of 14, with the right sign in 10 of 11 changes over 0.1 eV. Lone atoms' binding, nearly all on metals, had a median error of 26% (0.53 eV; always guessing the measured median gives 15%), too strong in 21 of 26, with the right sign in 48 of 62 changes over 0.1 eV. Whether the flat cluster of six is the lower gave the observed wetting in 50 of 59 pairs, and wrongly said 'wets' in 9 and 'does not wet' in 0, while guessing that metals alone are wetted gets 50. No nitride, silica or passivated face was among these. The search can miss a form's lowest cluster, and the slab, its mesh or a sheet's cell can be too small. A search of twice the effort from another seed, on 25 random pairs whose surface mostly stays intact, ended over 0.1 eV lower for 8 of 129 structures and as much higher for 1 (by at most 1.2 eV, or 11% of that one's binding against free atoms). It found 6 forms that the first hadn't, and missed 3. With a denser mesh (and a metal one layer thicker) or a wider sheet, the binding per atom of 12 clusters of four against free atoms moved by at most 0.09 eV (2%). Heaped less flat moved by at most 0.11 eV (10% of its mean size), but for one case whose new search missed the lowest heap, by 2.0 eV."], "members": [{"member": "Ag", "note": "Its own record lists doubts.", "PBEsol": 0.12, "r²SCAN+rVV10": 0.15, "RPBE": 0.02}, {"member": "Al", "note": "Its own record lists doubts.", "PBEsol": 0.44, "r²SCAN+rVV10": 0.42, "RPBE": 0.39}, {"member": "Au", "note": "Its own record lists doubts.", "PBEsol": 0.07, "r²SCAN+rVV10": 0.09, "RPBE": -0.03}, {"member": "Co", "note": "Its own record lists doubts.", "PBEsol": 0.14, "r²SCAN+rVV10": 0.28, "RPBE": 0.1}, {"member": "Cu", "note": "Its own record lists doubts.", "PBEsol": 0.2, "r²SCAN+rVV10": 0.24, "RPBE": 0.13}, {"member": "Fe", "note": "Its own record lists doubts.", "PBEsol": 0.3, "r²SCAN+rVV10": 0.31, "RPBE": 0.24}, {"member": "In", "note": "Its own record lists doubts.", "PBEsol": 0.27, "r²SCAN+rVV10": 0.2, "RPBE": 0.15}, {"member": "Ir", "note": "Its own record lists doubts.", "PBEsol": 0.04, "r²SCAN+rVV10": 0.1, "RPBE": -0.01}, {"member": "Mg", "note": "Its own record lists doubts.", "PBEsol": 0.06, "r²SCAN+rVV10": 0.06, "RPBE": 0.06}, {"member": "Mn", "note": "Its own record lists doubts.", "PBEsol": 0.35, "r²SCAN+rVV10": 0.28, "RPBE": 0.24}, {"member": "Mo", "note": "Its own record lists doubts.", "PBEsol": 0.84, "r²SCAN+rVV10": 0.78, "RPBE": 0.76}, {"member": "Nb", "note": "Its own record lists doubts.", "PBEsol": 0.86, "r²SCAN+rVV10": 0.44, "RPBE": 0.63}, {"member": "Ni", "note": "Its own record lists doubts.", "PBEsol": 0.24, "r²SCAN+rVV10": 0.24, "RPBE": 0.16}, {"member": "Pd", "note": "Its own record lists doubts.", "PBEsol": 0.15, "r²SCAN+rVV10": 0.12, "RPBE": 0.07}, {"member": "Pt", "note": "Its own record lists doubts.", "PBEsol": 0.1, "r²SCAN+rVV10": 0.1, "RPBE": 0.05}, {"member": "Rh", "note": "Its own record lists doubts.", "PBEsol": 0.1, "r²SCAN+rVV10": 0.17, "RPBE": 0.08}, {"member": "Ru", "note": "Its own record lists doubts.", "PBEsol": 0.01, "r²SCAN+rVV10": 0.06, "RPBE": -0.02}, {"member": "Sb", "note": "Its own record lists doubts.", "PBEsol": 0.06, "r²SCAN+rVV10": 0.02, "RPBE": 0.03}, {"member": "Sn", "note": "Its heaped form is an upright chain, and not a compact mound. Its own record lists doubts.", "PBEsol": 0.21, "r²SCAN+rVV10": 0.15, "RPBE": 0.11}, {"member": "Ta", "note": "Its own record lists doubts.", "PBEsol": 1.06, "r²SCAN+rVV10": 0.75, "RPBE": 0.86}, {"member": "Ti", "note": "Its own record lists doubts.", "PBEsol": 0.4, "r²SCAN+rVV10": 0.11, "RPBE": 0.26}, {"member": "W", "note": "Its own record lists doubts.", "PBEsol": 1.1, "r²SCAN+rVV10": 1.07, "RPBE": 1.03}, {"member": "Zn", "note": "Its own record lists doubts.", "PBEsol": 0.12, "r²SCAN+rVV10": 0.13, "RPBE": 0.08}], "agreement": {"margin": 0.04, "r²SCAN+rVV10 against PBEsol": {"on_each_member's_sign": {"agree": 20, "disagree": 0, "too_close_to_tell": 3}, "on_each_pair's_order": {"agree": 177, "disagree": 10, "too_close_to_tell": 66}, "mean_difference": -0.0422, "mean_absolute_difference_as_percent_of_the_mean_size": 25.3, "mean_absolute_difference_in_changes_between_members_as_percent_of_their_mean_size": 37.9}, "RPBE against PBEsol": {"on_each_member's_sign": {"agree": 18, "disagree": 0, "too_close_to_tell": 5}, "on_each_pair's_order": {"agree": 198, "disagree": 0, "too_close_to_tell": 55}, "mean_difference": -0.0804, "mean_absolute_difference_as_percent_of_the_mean_size": 25.6, "mean_absolute_difference_in_changes_between_members_as_percent_of_their_mean_size": 17.5}}}, {"quantity": "energy per atom over the bulk metal, in eV", "methods_and_checks": ["Slab DFT in our DFT code, on the lowest flat and heaped clusters that a search with learned potentials and DFT found. Each semilocal method relaxed those, and any hybrid's or VASP's values are single points. A positive binding is a gain. One that breaks or much stretches a bond of the slab counts as reacted, and is used only where no other was found, or where most clusters react. A cluster is heaped if an atom sits on top of others, or stands over 1.2 Å above one and clearly further from the slab, so an upright one counts. Any other is called flat, and can be tilted, puckered or even three-dimensional. Either may be a saddle. This method missed our own marks against measurements. In r²SCAN+rVV10, dimers' binding on metals had a median error of 47% (0.09 eV; always guessing the measured median gives 34%), too strong in 6 of 14, with the right sign in 10 of 11 changes over 0.1 eV. Lone atoms' binding, nearly all on metals, had a median error of 26% (0.53 eV; always guessing the measured median gives 15%), too strong in 21 of 26, with the right sign in 48 of 62 changes over 0.1 eV. Whether the flat cluster of six is the lower gave the observed wetting in 50 of 59 pairs, and wrongly said 'wets' in 9 and 'does not wet' in 0, while guessing that metals alone are wetted gets 50. No nitride, silica or passivated face was among these. The search can miss a form's lowest cluster, and the slab, its mesh or a sheet's cell can be too small. A search of twice the effort from another seed, on 25 random pairs whose surface mostly stays intact, ended over 0.1 eV lower for 8 of 129 structures and as much higher for 1 (by at most 1.2 eV, or 11% of that one's binding against free atoms). It found 6 forms that the first hadn't, and missed 3. With a denser mesh (and a metal one layer thicker) or a wider sheet, the binding per atom of 12 clusters of four against free atoms moved by at most 0.09 eV (2%). Heaped less flat moved by at most 0.11 eV (10% of its mean size), but for one case whose new search missed the lowest heap, by 2.0 eV."], "members": [{"member": "Ag", "note": "Its own record lists doubts.", "PBEsol": -0.3, "r²SCAN+rVV10": -0.2, "RPBE": -0.51}, {"member": "Al", "note": "Its own record lists doubts.", "PBEsol": -0.49, "r²SCAN+rVV10": -0.5, "RPBE": -0.46}, {"member": "Au", "note": "Its own record lists doubts.", "PBEsol": -0.86, "r²SCAN+rVV10": -0.81, "RPBE": -1.1}, {"member": "Co", "note": "Its own record lists doubts.", "PBEsol": 0.49, "r²SCAN+rVV10": 0.44, "RPBE": 0.29}, {"member": "Cu", "note": "Its own record lists doubts.", "PBEsol": 0.03, "r²SCAN+rVV10": 0.08, "RPBE": -0.18}, {"member": "Fe", "note": "Its own record lists doubts.", "PBEsol": 0.67, "r²SCAN+rVV10": 0.63, "RPBE": 0.4}, {"member": "Ir", "note": "Its own record lists doubts.", "PBEsol": -0.33, "r²SCAN+rVV10": -0.39, "RPBE": -0.69}, {"member": "Mg", "note": "Its own record lists doubts.", "PBEsol": -0.47, "r²SCAN+rVV10": -0.43, "RPBE": -0.37}, {"member": "Mo", "note": "Its own record lists doubts.", "PBEsol": 1.22, "r²SCAN+rVV10": 1.23, "RPBE": 0.97}, {"member": "Nb", "note": "Its own record lists doubts.", "PBEsol": 0.94, "r²SCAN+rVV10": 0.92, "RPBE": 0.75}, {"member": "Ni", "note": "Its own record lists doubts.", "PBEsol": 0.02, "r²SCAN+rVV10": 0.11, "RPBE": -0.18}, {"member": "Pd", "note": "Its own record lists doubts.", "PBEsol": -0.74, "r²SCAN+rVV10": -0.69, "RPBE": -0.97}, {"member": "Pt", "note": "Its own record lists doubts.", "PBEsol": -1.08, "r²SCAN+rVV10": -1.11, "RPBE": -1.39}, {"member": "Rh", "note": "Its own record lists doubts.", "PBEsol": -0.51, "r²SCAN+rVV10": -0.55, "RPBE": -0.84}, {"member": "Ru", "note": "Its own record lists doubts.", "PBEsol": 0.37, "r²SCAN+rVV10": 0.28, "RPBE": 0.01}, {"member": "Ta", "note": "Its own record lists doubts.", "PBEsol": 1.25, "r²SCAN+rVV10": 1.33, "RPBE": 1.09}, {"member": "Ti", "note": "Its own record lists doubts.", "PBEsol": 0.47, "r²SCAN+rVV10": 0.35, "RPBE": 0.35}, {"member": "W", "note": "Its own record lists doubts.", "PBEsol": 1.76, "r²SCAN+rVV10": 1.88, "RPBE": 1.54}, {"member": "Zn", "note": "Its own record lists doubts.", "PBEsol": -0.41, "r²SCAN+rVV10": -0.35, "RPBE": -0.55}], "agreement": {"margin": 0.04, "r²SCAN+rVV10 against PBEsol": {"on_each_member's_sign": {"agree": 17, "disagree": 0, "too_close_to_tell": 2}, "on_each_pair's_order": {"agree": 162, "disagree": 0, "too_close_to_tell": 9}, "mean_difference": 0.01, "mean_absolute_difference_as_percent_of_the_mean_size": 8.9, "mean_absolute_difference_in_changes_between_members_as_percent_of_their_mean_size": 8.6}, "RPBE against PBEsol": {"on_each_member's_sign": {"agree": 16, "disagree": 0, "too_close_to_tell": 3}, "on_each_pair's_order": {"agree": 156, "disagree": 7, "too_close_to_tell": 8}, "mean_difference": -0.204, "mean_absolute_difference_as_percent_of_the_mean_size": 33.3, "mean_absolute_difference_in_changes_between_members_as_percent_of_their_mean_size": 13.6}}}, {"quantity": "heaped less flat, for the whole cluster (positive if flat is lower), in eV", "methods_and_checks": ["Slab DFT in our DFT code, on the lowest flat and heaped clusters that a search with learned potentials and DFT found. Each semilocal method relaxed those, and any hybrid's or VASP's values are single points. A positive binding is a gain. One that breaks or much stretches a bond of the slab counts as reacted, and is used only where no other was found, or where most clusters react. A cluster is heaped if an atom sits on top of others, or stands over 1.2 Å above one and clearly further from the slab, so an upright one counts. Any other is called flat, and can be tilted, puckered or even three-dimensional. Either may be a saddle. This method missed our own marks against measurements. In r²SCAN+rVV10, dimers' binding on metals had a median error of 47% (0.09 eV; always guessing the measured median gives 34%), too strong in 6 of 14, with the right sign in 10 of 11 changes over 0.1 eV. Lone atoms' binding, nearly all on metals, had a median error of 26% (0.53 eV; always guessing the measured median gives 15%), too strong in 21 of 26, with the right sign in 48 of 62 changes over 0.1 eV. Whether the flat cluster of six is the lower gave the observed wetting in 50 of 59 pairs, and wrongly said 'wets' in 9 and 'does not wet' in 0, while guessing that metals alone are wetted gets 50. No nitride, silica or passivated face was among these. The search can miss a form's lowest cluster, and the slab, its mesh or a sheet's cell can be too small. A search of twice the effort from another seed, on 25 random pairs whose surface mostly stays intact, ended over 0.1 eV lower for 8 of 129 structures and as much higher for 1 (by at most 1.2 eV, or 11% of that one's binding against free atoms). It found 6 forms that the first hadn't, and missed 3. With a denser mesh (and a metal one layer thicker) or a wider sheet, the binding per atom of 12 clusters of four against free atoms moved by at most 0.09 eV (2%). Heaped less flat moved by at most 0.11 eV (10% of its mean size), but for one case whose new search missed the lowest heap, by 2.0 eV."], "members": [{"member": "Au", "note": "Its own record lists doubts.", "PBEsol": 1.88, "r²SCAN+rVV10": 1.89, "RPBE": 1.46}, {"member": "Mg", "note": "Its own record lists doubts.", "PBEsol": 1.61, "RPBE": 1.28}], "agreement": {"margin": 0.05, "all methods": {"on_each_member's_sign": {"agree": 2, "disagree": 0}, "on_each_pair's_order": {"agree": 1, "disagree": 0}}, "RPBE against PBEsol": {"on_each_member's_sign": {"agree": 2, "disagree": 0}, "on_each_pair's_order": {"agree": 1, "disagree": 0}, "mean_difference": -0.375, "mean_absolute_difference_as_percent_of_the_mean_size": 21.5, "mean_absolute_difference_in_changes_between_members_as_percent_of_their_mean_size": 33.3}}}]}